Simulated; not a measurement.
{"material": "F-43m CdTe(100) on Fm-3m KBr(100)", "family": "junctions of semiconductors and insulators", "design": {"substrate": "KBr", "film": "CdTe", "fit": 1}, "method": "One abrupt interface between two stoichiometric slabs in vacuum, at 0 K, with the film strained to the substrate. Indices are on the axes of each space group's standard setting. Each crystal was relaxed beforehand in r²SCAN+rVV10 in VASP. The learned potential PET-MAD ranked its faces and endings, and with D3 chose the arrangement, and but for magnetic metals and some other magnets set the film's thinning and inner displacements and each slab's far face, which DFT holds as they are. r²SCAN+rVV10 in our DFT code (PAW, 480 eV, dipole correction) relaxed up to 6 Å on each side of the interface, and the same atoms of each slab alone, for up to three pairs of endings. The values are those of the pair with the highest work of separation less the cost of its two cuts, which is the potential's less what the bare slabs gain in DFT. Band edges are those of the unstrained bulk crystals in HSE06, plus any spin–orbit shift from r²SCAN in VASP, lined up by the atoms' potentials in each slab's middle, and followed to the interface along any field there.", "check_against_measurements": {"summary": "The valence offsets were compared with published measurements on 103 pairs, whatever face was measured, and the conduction offsets on 40, many of them derived from measured gaps. They were 0.91 and 0.93 eV off (root mean square). Half of the valence offsets were within 0.38 eV, but 19 missed by over 1 eV, and the worst by 3.9 eV. Sorted afterwards, those with a face that is said to be made neutral by a partly filled plane, or with a warning of a field, did no better than predicting no change, and those with a gap of over 6 eV were about 1.2 eV off. The work and the dipole are unchecked. About a fifth of the library was added after this comparison: most of its magnets, ordered alloys and semimetals, every crystal of over 24 atoms, and those with Pr, Nd or a noble gas.", "properties": {"valence offset": {"bar": "missed, with a mean error in a change of 0.92 eV, against a bar of 0.35 and 1.76 for predicting no change", "least_change_taken_as_resolved": "0.95 eV"}, "conduction offset": {"bar": "missed, with a mean error in a change of 0.70 eV, against a bar of 0.35 and 1.42 for predicting no change", "least_change_taken_as_resolved": "0.95 eV"}}}, "known_limit": "Our DFT code often warns that a k-mesh, which is shifted off Γ, lacks the crystal's symmetry. For 107 bulk crystals with that warning, the HSE06 gaps were within 0.1 eV of VASP's. Its effect on the slabs is untested.", "warnings": ["Nothing tests how far the two crystals would react in time, or whether this interface could be grown. Other faces, endings or oxygen contents can give very different values."], "caution": "Some of these results are doubtful; see the notes after them.", "substrate": {"formula": "KBr", "space_group": "Fm-3m", "lattice_lengths_A": [6.545, 6.545, 6.545], "face": "(100)", "cells_in_the_ending": 1, "outer_planes_before_relaxing": "KBr, KBr at 3.3 Å", "on_the_relaxed_bare_face": "each element's outermost atom lies at a depth of 0.0 Å for Br and 0.0 Å for K", "hse06_gap_eV": 5.52, "r2scan_rvv10_gap_without_spin_orbit_coupling_eV": 5.05, "spin_orbit_coupling_included": true, "bare_ionisation_energy_eV": 6.49, "bare_electron_affinity_eV": 0.98}, "film": {"formula": "CdTe", "space_group": "F-43m", "lattice_lengths_A": [6.527, 6.527, 6.527], "face": "(100)", "cells_in_the_ending": 2, "outer_planes_before_relaxing": "Cd, Te₂ at 1.6 Å", "on_the_relaxed_bare_face": "each element's outermost atom lies at a depth of 0.0 Å for Cd and 0.0 Å for Te", "note": "The lattice lengths are the unstrained crystal's, and the bare levels the strained film's.", "hse06_gap_eV": 1.29, "r2scan_rvv10_gap_without_spin_orbit_coupling_eV": 1.17, "spin_orbit_coupling_included": true, "bare_ionisation_energy_eV": 5.3, "bare_electron_affinity_eV": 4.01}, "fit": "2 cells of CdTe(100) on 2 of KBr(100), with [001] along [001], in 42.8 Å² and 52 atoms; the film is strained by +0.3% and +0.3% in the plane and −0.3% along its normal", "values": {"valence_offset_eV": 2.51, "conduction_offset_eV": -1.71, "work_of_separation_J_per_m2": 0.31, "shortest_distance_across_A": 2.96, "interface_dipole_eV": 1.32, "alignment": "straddling (type I), with the lower conduction edge in CdTe and the higher valence edge in CdTe"}, "standard_errors": {}, "definitions": {"valence_offset_eV": "The film's valence edge less the substrate's.", "conduction_offset_eV": "The film's conduction edge less the substrate's.", "work_of_separation_J_per_m2": "The energy to part the interface into two relaxed slabs, with the film still strained.", "shortest_distance_across_A": "The shortest distance between an atom of the substrate and one of the film.", "interface_dipole_eV": "How far joining raises the film's levels against the substrate's, from where a common vacuum level puts them."}, "search": ["the learned potential PET-MAD, with D3's dispersion, relaxed 32 placings of 2 pairs of endings, and has a work of separation of 0.32 J/m² for this one", "KBr ends, before relaxing and in one cell of its face, in KBr, KBr at 3.3 Å", "CdTe(100) is made neutral by a partly filled outer plane, and ends, before relaxing and in 2 cells of its face, in Cd, Te₂ at 1.6 Å"], "other_endings": ["in the same DFT with CdTe ending in Te, Cd₂ at 1.6 Å, which ranks 0.41 J/m² behind: valence offset +0.50 eV, conduction offset −3.73 eV, dipole +0.25 eV and work of separation 0.15 J/m², with a bare ionisation energy of 6.25 eV for CdTe and Te–K nearest across (its joined cell's furthest atom, of Cd, moved 0.59 Å)"], "bonding": "shortest distance across 2.96 Å (Cd–Br, the film's atom first); contacts within 1.17 times their covalent radii and 0.7 Å of both atoms' shortest: Cd–Br 2.3 per nm² at 2.96 Å, Te–K 4.7 per nm² at 3.50–3.51 Å", "structure": {"cell_A": [[4.628, 4.628, 0.0], [-4.628, 4.628, 0.0], [0.0, 0.0, 53.76]], "symbols": "K Br K Br K Br K Br K Br K Br K Br K Br K Br K Br K Br K Br Cd Te Te Cd Cd Te Te Cd Cd Te Te Cd Cd Te Te Cd Cd Te Te Cd Cd Te Te Cd Cd Te Te Cd", "substrate_atoms": 24, "positions_from_the_learned_potential_A": [[-2.31, 6.94, 7.21], [-0.0, 4.63, 7.2], [-4.62, 4.64, 10.47], [2.31, 2.31, 10.48], [2.31, 2.31, 13.75], [-0.0, 4.63, 13.75], [0.0, 0.0, 17.02], [-2.31, 6.94, 17.02], [2.31, 2.35, 20.32], [-0.05, 4.63, 20.29], [-4.49, 4.59, 23.55], [2.31, 2.41, 23.74], [-2.31, 2.31, 7.21], [-0.0, 9.25, 7.2], [0.01, 4.64, 10.47], [2.31, 6.94, 10.48], [2.31, 6.94, 13.75], [4.63, 4.63, 13.75], [0.0, 4.63, 17.02], [2.31, 6.94, 17.02], [2.31, 6.9, 20.28], [-4.6, 4.63, 20.29], [-0.16, 4.58, 23.55], [2.3, 6.74, 23.47], [-0.01, 1.62, 46.56], [-0.01, 4.25, 46.54], [-0.01, 8.25, 46.55], [-2.33, 3.93, 44.87], [2.31, 3.93, 44.87], [-2.34, 6.25, 43.23], [2.32, 6.24, 43.23], [-0.01, 1.62, 41.61], [-0.01, 6.25, 41.61], [-0.01, 3.93, 39.98], [-0.01, 8.56, 39.98], [-2.32, 3.93, 38.35], [2.3, 3.93, 38.35], [-2.32, 6.25, 36.73], [2.3, 6.25, 36.73], [-0.01, 1.62, 35.1], [-0.01, 6.25, 35.1], [-0.01, 3.93, 33.47], [-0.01, 8.56, 33.47], [-2.32, 3.93, 31.84], [2.3, 3.93, 31.84], [-2.33, 6.26, 30.22], [2.31, 6.24, 30.25], [-0.03, 1.57, 28.6], [0.02, 6.2, 28.6], [-0.32, 3.91, 26.96], [0.29, 8.53, 26.96], [2.3, 3.7, 26.47]], "relaxed_positions_A": [[-2.31, 6.94, 7.21], [0.0, 4.63, 7.2], [-4.62, 4.64, 10.47], [2.31, 2.31, 10.48], [2.31, 2.31, 13.75], [0.0, 4.63, 13.75], [0.0, 0.0, 17.02], [-2.31, 6.94, 17.02], [2.31, 2.36, 20.32], [-0.05, 4.62, 20.28], [-4.5, 4.6, 23.54], [2.3, 2.42, 23.74], [-2.31, 2.31, 7.21], [0.0, 9.25, 7.2], [0.01, 4.64, 10.47], [2.31, 6.94, 10.48], [2.31, 6.94, 13.75], [4.63, 4.63, 13.75], [0.0, 4.63, 17.02], [2.31, 6.94, 17.02], [2.31, 6.9, 20.28], [-4.59, 4.63, 20.28], [-0.16, 4.59, 23.53], [2.3, 6.75, 23.48], [-0.01, 1.62, 46.58], [-0.01, 4.25, 46.55], [-0.01, 8.24, 46.56], [-2.33, 3.93, 44.88], [2.31, 3.93, 44.88], [-2.34, 6.24, 43.24], [2.32, 6.24, 43.24], [-0.01, 1.61, 41.62], [-0.01, 6.24, 41.62], [-0.01, 3.93, 39.99], [-0.01, 8.56, 39.99], [-2.32, 3.93, 38.37], [2.3, 3.93, 38.37], [-2.32, 6.24, 36.74], [2.3, 6.24, 36.74], [-0.01, 1.61, 35.11], [-0.01, 6.24, 35.11], [-0.01, 3.93, 33.48], [-0.01, 8.56, 33.48], [-2.32, 3.93, 31.86], [2.3, 3.93, 31.86], [-2.33, 6.25, 30.23], [2.31, 6.23, 30.25], [-0.03, 1.57, 28.61], [0.01, 6.2, 28.61], [-0.31, 3.91, 26.97], [0.29, 8.53, 26.97], [2.3, 3.68, 26.42]], "largest_force_eV_per_A": 0.022}, "notes_on_the_results": {"warnings": ["CdTe's bare levels, and so the dipole, are those of its partly filled plane, and may be far from a real surface's. So may the line-up, where the crystals hardly bond.", "Alone, the slab of CdTe has rearranged, moving an atom of Cd by 1.5 Å, much as in the joined cell. Its bare levels are that slab's, and the work is measured against it."]}, "run_times": ["structure search with the learned potential PET-MAD and D3 (52 atoms): 70 s on 16 vCPUs (Intel Xeon).", "r²SCAN+rVV10 potentials and edges of a bulk crystal in our DFT code, 2 runs (2 atoms): 4 s each on 16 vCPUs (AMD EPYC).", "HSE06 band edges of a bulk crystal in our DFT code, 2 runs (2 atoms): 9 to 13 s each on 16 vCPUs (AMD EPYC, Intel Xeon).", "r²SCAN+rVV10 relaxation of a slab in our DFT code, 5 runs (24 to 52 atoms): 20 to 191 s each on 16 vCPUs (AMD EPYC).", "r²SCAN+rVV10 single point of a slab in our DFT code, 5 runs (24 to 52 atoms): 17 to 85 s each on 16 vCPUs (AMD EPYC)."]}